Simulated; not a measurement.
{"property": "how strain changes a point defect's energies", "host": "monoclinic HfO2", "formula": "HfO2", "defect": "F on a site of O paired with a vacancy of O", "symbol": "F_O–v_O", "method": "Plane-wave PAW DFT, in a supercell of 144 sites with one k-point away from Γ, Gaussian smearing of 0.01 eV and no symmetry, at 0 K and without vibrations, dispersion or spin–orbit coupling. Each charge starts from its own lowest site, structure and spin, which a search of many sites, rebonded shapes and random moves had found in r²SCAN and HSE06, without strain and with an older build. HSE06 relaxed the atoms to 0.005 eV/Å without strain, and to 0.01 at each strain of the series. DD-r²SCAN and r²SCAN each moved the atoms again, without strain. Each method has its own lattice and elastic constants, and its cutoff's middle is 510 eV in HSE06, 570 eV in DD-r²SCAN and 570 eV in r²SCAN. DD-r²SCAN is a dielectric-dependent global hybrid on r²SCAN, whose 22.0% of exact exchange is the inverse of r²SCAN's optical permittivity. Each relaxed cell was searched for lower electronic states, with an open shell's net spin held. A strained one starts from the unstrained structure and magnetic order, so another form may come lower under strain. Dipoles come from the stress less the perfect supercell's, averaged over the defect's own symmetry. Charged formation energies have Kumagai and Oba's correction, with r²SCAN's static permittivity and its slope in the strain. Their dipoles take the band edge's own slope, in place of the program's estimated offset.", "known_error": "Against measurements, and as a share of their mean size, HSE06 missed the volumes of 12 dopants in Si, Ge, GaAs and diamond by 20% on average, the pressure shifts of 16 levels in Si, Ge, GaAs and InP by 19%, and the traceless dipoles of 6 defects in Si and diamond by 26%, with every clear sign right. Most of those levels' shifts are largely the band's own. No other host was checked, and so no oxide or nitride.", "definitions": "Strain and stress are positive in tension. The conventional cell's a lies along x and its b in the plane of x and y, and tensors are listed as xx, yy, zz, yz, xz and xy. The elastic dipole is minus the formation energy's slope in the strain, with the atoms' chemical potentials fixed. The relaxation volume is that energy's slope in the pressure, where 1 Å³ is 6.24 meV/GPa. It's the crystal's change of volume at a fixed number of sites. An atom's listed neighbours are only its nearest, and may leave out bonds that are over about a tenth longer. So these volumes and the series leave out the new site that a vacancy's atom may take elsewhere, which its formation volume and enthalpy would include. A charged defect's values depend on where its electrons go, and have the Fermi level tied to the valence band's top unless they name the conduction band. Where a strain splits either edge, dipoles and slopes take its mean, while the series takes the highest valence state and the lowest conduction one. Under biaxial strain the crystal is a film on the named plane with a free face, and under uniaxial stress a bar along the named direction with free sides, both by linear elasticity. The values hold only for the printed form and its copies under the host's symmetry. Any form on an unlike site or along an unlike bond wasn't strained, though it can lie close in energy and have slopes of the other sign.", "notes": ["At the charge +3: In the search this pair lay above its separated parts at every Fermi level, so it isn't bound, and would last only while they can't move.", "At the charge +2: In the search this pair lay above its separated parts at every Fermi level, so it isn't bound, and would last only while they can't move.", "By the search it can also take the charge -2, at which it wasn't strained.", "All the methods share a supercell and k-point that needn't have the host's symmetry. Where an unpaired electron has nearly equal orbitals to choose from, that can pick one or turn the dipole."], "host_crystal": {"space_group": "P2_1/c", "a_b_c_Å": {"HSE06": [5.127, 5.174, 5.302], "DD-r²SCAN": [5.102, 5.164, 5.274], "r²SCAN": [5.113, 5.182, 5.295]}, "β_in_HSE06_degrees": 99.6, "volume_per_atom_Å3": {"HSE06": 11.56, "DD-r²SCAN": 11.42, "r²SCAN": 11.53}, "bulk_modulus_GPa": {"HSE06": 209, "DD-r²SCAN": 202, "r²SCAN": 195}, "elastic_constants_in_HSE06_GPa": {"C11": 358, "C12": 180, "C13": 107, "C15": 45, "C22": 421, "C23": 174, "C25": -9, "C33": 305, "C35": 2, "C44": 97, "C46": -11, "C55": 101, "C66": 141}, "band_gap_eV": {"HSE06": 5.72, "DD-r²SCAN": 6.59, "r²SCAN": 4.59}, "gap_under_pressure_meV_per_GPa": {"HSE06": 0.4, "DD-r²SCAN": 7.8, "r²SCAN": 5.4}, "dipole_to_add_per_unit_charge_for_the_conduction_band_in_HSE06_eV": [0.9, 1.7, -2.1, 0.0, -2.7, 0.0]}, "states": [{"charge": 3, "net_spin_μB": 0, "structure_in_HSE06": {"point_group_within_0.1_Å": "1", "in_words": "One F has 2 Hf at 2.17 Å, 1 Hf at 2.38 Å and 1 O at 2.51 Å, and lies 0.17 Å from a site of O, which in the perfect crystal has 3 neighbours at a mean 2.08 Å. A site of O, which in the perfect crystal has 3 neighbours at a mean 2.08 Å, is empty, with 3 Hf at 2.28 to 2.33 Å from its middle. The host's other largest moves are O by 0.41 Å.", "nearest_atoms_Å": ["F 0.22 -0.43 -1.22", "O -2.15 -0.02 0.44", "Hf 2.05 -1.58 -1.08", "Hf -1.06 1.27 -0.76", "Hf -1.54 -1.27 2.06", "Hf 1.71 1.58 1.56", "Hf -0.56 -1.16 -3.35", "O -2.01 0.04 -2.28"]}, "Bader_charges_and_volumes_in_HSE06": "F -0.82 e and 12.2 Å³; the perfect host's Hf +2.77 e and 9.8 Å³; the perfect host's O -1.39 e and 12.5 Å³", "elastic_dipole_eV": {"HSE06": [-2.8, 6.5, 6.6, 0.8, 3.7, 2.1], "DD-r²SCAN": [-4.4, 6.6, 3.7, 0.7, 4.2, 2.1], "r²SCAN": [-3.6, 6.6, 4.1, 0.7, 3.8, 1.9]}, "relaxation_volume_Å3": {"HSE06": 1.6, "DD-r²SCAN": -0.5, "r²SCAN": 0.1}, "relaxation_volume_with_the_Fermi_level_at_the_conduction_band_Å3": {"HSE06": 1.8, "DD-r²SCAN": 3.3, "r²SCAN": 2.7}, "slopes_of_the_formation_energy": {"meV_per_%_of_biaxial_strain": {"(0 0 1)": {"HSE06": 36, "DD-r²SCAN": 26, "r²SCAN": 21}}, "meV_per_%_of_strain_under_uniaxial_stress": {"[1 0 0]": {"HSE06": 80, "DD-r²SCAN": 95, "r²SCAN": 84}}}}, {"charge": 2, "net_spin_μB": 1, "structure_in_HSE06": {"point_group_within_0.04_Å": "1", "in_words": "One F has 2 Hf at 2.16 to 2.17 Å, 1 Hf at 2.34 Å and 2 O at 2.50 to 2.58 Å, and lies on a site of O, which in the perfect crystal has 3 neighbours at a mean 2.08 Å. A site of O, which in the perfect crystal has 3 neighbours at a mean 2.08 Å, is empty, with 3 Hf at 2.14 to 2.23 Å from its middle. The largest moments, in μB, are 0.28 on Hf, 0.21 on Hf and 0.21 on Hf.", "nearest_atoms_Å": ["F 0.23 -0.43 -1.24", "Hf 1.57 1.52 1.55", "Hf -1.48 -1.17 2.02", "Hf 2.04 -1.59 -1.06", "Hf -1.06 1.21 -0.65", "Hf -0.57 -1.15 -3.33", "O -2.00 0.04 -2.26", "O 1.18 -2.16 -2.91"]}, "Bader_charges_and_volumes_in_HSE06": "F -0.83 e and 11.9 Å³", "elastic_dipole_eV": {"HSE06": [-4.9, 2.1, 2.1, 1.2, 1.9, -1.2], "DD-r²SCAN": [-6.1, 2.1, 0.2, 1.1, 2.1, -1.3], "r²SCAN": [-5.4, 2.2, 0.5, 1.1, 1.9, -1.2]}, "relaxation_volume_Å3": {"HSE06": -0.8, "DD-r²SCAN": -2.3, "r²SCAN": -1.9}, "relaxation_volume_with_the_Fermi_level_at_the_conduction_band_Å3": {"HSE06": -0.7, "DD-r²SCAN": 0.2, "r²SCAN": -0.1}, "slopes_of_the_formation_energy": {"meV_per_%_of_biaxial_strain": {"(0 0 1)": {"HSE06": 54, "DD-r²SCAN": 48, "r²SCAN": 43}}, "meV_per_%_of_strain_under_uniaxial_stress": {"[1 0 0]": {"HSE06": 69, "DD-r²SCAN": 80, "r²SCAN": 73}}}}, {"charge": 1, "net_spin_μB": 0, "structure_in_HSE06": {"point_group_within_0.1_Å": "1", "in_words": "One F has 3 Hf at 2.15 to 2.28 Å and 2 O at 2.48 to 2.54 Å, and lies on a site of O, which in the perfect crystal has 3 neighbours at a mean 2.08 Å. A site of O, which in the perfect crystal has 4 neighbours at a mean 2.20 Å, is empty, with 4 Hf at 2.13 to 2.25 Å from its middle.", "nearest_atoms_Å": ["F -1.16 0.19 -0.82", "Hf 0.63 1.36 -0.55", "Hf 2.72 -1.27 -0.13", "Hf -2.48 -1.38 -0.08", "Hf 0.05 -1.72 2.04", "Hf 2.30 0.87 2.47", "Hf -1.98 0.92 -2.82", "O -3.42 -0.25 -1.74", "O -0.24 1.94 -2.42"]}, "Bader_charges_and_volumes_in_HSE06": "F -0.82 e and 11.5 Å³", "elastic_dipole_eV": {"HSE06": [-2.4, 0.1, -0.1, -1.0, 1.0, 2.7], "DD-r²SCAN": [-3.1, 0.0, -1.5, -0.8, 1.2, 2.6], "r²SCAN": [-2.8, 0.1, -1.3, -0.9, 1.2, 2.5]}, "relaxation_volume_Å3": {"HSE06": -0.9, "DD-r²SCAN": -1.9, "r²SCAN": -1.7}, "relaxation_volume_with_the_Fermi_level_at_the_conduction_band_Å3": {"HSE06": -0.8, "DD-r²SCAN": -0.6, "r²SCAN": -0.9}, "slopes_of_the_formation_energy": {"meV_per_%_of_biaxial_strain": {"(0 0 1)": {"HSE06": 26, "DD-r²SCAN": 21, "r²SCAN": 18}}, "meV_per_%_of_strain_under_uniaxial_stress": {"[1 0 0]": {"HSE06": 29, "DD-r²SCAN": 36, "r²SCAN": 33}}}}, {"charge": 0, "net_spin_μB": 1, "structure_in_HSE06": {"point_group_within_0.04_Å": "1", "in_words": "One F has 3 Hf at 2.13 to 2.26 Å and 2 O at 2.52 to 2.55 Å, and lies on a site of O, which in the perfect crystal has 3 neighbours at a mean 2.08 Å. A site of O, which in the perfect crystal has 4 neighbours at a mean 2.20 Å, is empty, with 2 Hf at 2.00 to 2.06 Å and 2 Hf at 2.21 to 2.25 Å from its middle. The largest moments, in μB, are 0.36 on Hf, 0.17 on Hf and 0.10 on Hf.", "nearest_atoms_Å": ["F 1.43 0.17 -0.85", "Hf -0.01 -1.26 0.01", "Hf -2.02 1.27 -0.50", "Hf 3.16 1.38 -0.53", "Hf -0.31 0.90 2.46", "Hf -2.54 -1.69 2.08", "Hf 0.55 0.94 -2.78", "O 2.29 1.97 -2.40", "O -0.93 -0.23 -1.73"]}, "Bader_charges_and_volumes_in_HSE06": "F -0.82 e and 11.3 Å³", "elastic_dipole_eV": {"HSE06": [0.1, 0.2, -1.3, -1.4, -0.4, 3.3], "DD-r²SCAN": [0.1, 0.3, -1.1, -1.4, -0.5, 3.4], "r²SCAN": [0.1, 0.2, -1.3, -1.3, -0.5, 3.3]}, "relaxation_volume_Å3": {"HSE06": -0.4, "DD-r²SCAN": -0.3, "r²SCAN": -0.4}, "slopes_of_the_formation_energy": {"meV_per_%_of_biaxial_strain": {"(0 0 1)": {"HSE06": -17, "DD-r²SCAN": -15, "r²SCAN": -17}}, "meV_per_%_of_strain_under_uniaxial_stress": {"[1 0 0]": {"HSE06": -4, "DD-r²SCAN": -2, "r²SCAN": -4}}}}, {"charge": -1, "net_spin_μB": 0, "structure_in_HSE06": {"point_group_within_0.1_Å": "1", "in_words": "One F has 3 Hf at 2.11 to 2.25 Å and 1 O at 2.52 Å, and lies 0.18 Å from a site of O, which in the perfect crystal has 3 neighbours at a mean 2.08 Å. A site of O, which in the perfect crystal has 4 neighbours at a mean 2.20 Å, is empty, with 2 Hf at 1.93 to 1.98 Å and 2 Hf at 2.16 to 2.23 Å from its middle.", "nearest_atoms_Å": ["F 1.45 0.16 -0.86", "Hf -0.06 -1.19 0.07", "Hf -1.99 1.24 -0.43", "Hf 3.13 1.40 -0.52", "Hf -0.33 0.92 2.40", "Hf -2.56 -1.66 2.09", "Hf 0.52 0.95 -2.76", "O 2.28 1.98 -2.39"]}, "Bader_charges_and_volumes_in_HSE06": "F -0.82 e and 11.2 Å³", "elastic_dipole_eV": {"HSE06": [4.7, 1.6, -2.7, -1.8, -1.5, 3.6], "DD-r²SCAN": [5.3, 1.5, -1.1, -1.7, -1.8, 3.7], "r²SCAN": [4.6, 1.5, -1.4, -1.7, -1.9, 3.7]}, "relaxation_volume_Å3": {"HSE06": 0.8, "DD-r²SCAN": 1.7, "r²SCAN": 1.4}, "relaxation_volume_with_the_Fermi_level_at_the_conduction_band_Å3": {"HSE06": 0.8, "DD-r²SCAN": 0.5, "r²SCAN": 0.6}, "slopes_of_the_formation_energy": {"meV_per_%_of_biaxial_strain": {"(0 0 1)": {"HSE06": -93, "DD-r²SCAN": -84, "r²SCAN": -81}}, "meV_per_%_of_strain_under_uniaxial_stress": {"[1 0 0]": {"HSE06": -51, "DD-r²SCAN": -57, "r²SCAN": -51}}}}], "levels": [{"transition": "(+3/+2)", "above_the_valence_band_eV": {"HSE06": 3.49, "DD-r²SCAN": 3.87, "r²SCAN": 2.69}, "growth_of_its_distance_from_the_valence_band_meV_per_GPa": {"HSE06": -15, "DD-r²SCAN": -11, "r²SCAN": -13}, "growth_of_its_distance_from_the_conduction_band_meV_per_GPa": {"HSE06": 16, "DD-r²SCAN": 19, "r²SCAN": 18}}, {"transition": "(+2/+1)", "notes": ["These charges' lowest forms are different centres, on unlike sites, along unlike axes or with their parts exchanged. So this level and its shifts hold only if the defect can move from one to the other."], "above_the_valence_band_eV": {"HSE06": 3.77, "DD-r²SCAN": 4.3, "r²SCAN": 3.04}, "growth_of_its_distance_from_the_valence_band_meV_per_GPa": {"HSE06": -1, "DD-r²SCAN": 3, "r²SCAN": 1}, "growth_of_its_distance_from_the_conduction_band_meV_per_GPa": {"HSE06": 1, "DD-r²SCAN": 5, "r²SCAN": 5}}, {"transition": "(+1/0)", "notes": ["These charges' lowest forms are different centres, on unlike sites, along unlike axes or with their parts exchanged. So this level and its shifts hold only if the defect can move from one to the other."], "above_the_valence_band_eV": {"HSE06": 5.01, "DD-r²SCAN": 5.49, "r²SCAN": 4.16}, "growth_of_its_distance_from_the_valence_band_meV_per_GPa": {"HSE06": 3, "DD-r²SCAN": 10, "r²SCAN": 8}, "growth_of_its_distance_from_the_conduction_band_meV_per_GPa": {"HSE06": -3, "DD-r²SCAN": -2, "r²SCAN": -3}}, {"transition": "(0/-1)", "above_the_valence_band_eV": {"HSE06": 5.38, "DD-r²SCAN": 5.94, "r²SCAN": 4.54}, "growth_of_its_distance_from_the_valence_band_meV_per_GPa": {"HSE06": 7, "DD-r²SCAN": 13, "r²SCAN": 11}, "growth_of_its_distance_from_the_conduction_band_meV_per_GPa": {"HSE06": -7, "DD-r²SCAN": -5, "r²SCAN": -6}}], "agreement_of_the_methods": "Each of the defect's volumes and slopes has 3 methods. Of the 22 that aren't close to zero, they differ on the sign of 1 (the volume of the charge +3), and their range is a median 31% of the largest size. They differ on the order of the charges' volumes.", "series_in_HSE06": {"hydrostatic_pressure": {"volume_change_%": [-1.5, 0.0, 1.5], "pressure_GPa": [3.05, 0.0, -3.16], "band_gap_eV": [5.732, 5.718, 5.723], "charge_+3": {"change_in_formation_energy_meV": [10, 0, -59], "the_same_at_the_conduction_band_meV": [51, 0, -44], "mean_distance_from_F_to_its_3_nearest_Hf_Å": [2.233, 2.241, 2.249], "mean_distance_from_an_empty_site_of_O_to_its_neighbours_Å": [2.285, 2.298, 2.314]}, "charge_+2": {"change_in_formation_energy_meV": [-32, 0, -3], "the_same_at_the_conduction_band_meV": [-4, 0, 6], "mean_distance_from_F_to_its_3_nearest_Hf_Å": [2.217, 2.225, 2.234], "mean_distance_from_an_empty_site_of_O_to_its_neighbours_Å": [2.159, 2.172, 2.189]}, "charge_+1": {"change_in_formation_energy_meV": [-30, 0, 4], "the_same_at_the_conduction_band_meV": [-16, 0, 9], "mean_distance_from_F_to_its_3_nearest_Hf_Å": [2.198, 2.208, 2.22], "mean_distance_from_an_empty_site_of_O_to_its_neighbours_Å": [2.176, 2.192, 2.209]}, "charge_0": {"change_in_formation_energy_meV": [-8, 0, 5], "mean_distance_from_F_to_its_3_nearest_Hf_Å": [2.188, 2.199, 2.211], "mean_distance_from_an_empty_site_of_O_to_its_neighbours_Å": [2.116, 2.129, 2.143]}, "charge_-1": {"change_in_formation_energy_meV": [27, 0, -11], "mean_distance_from_F_to_its_3_nearest_Hf_Å": [2.187, 2.199, 2.211], "mean_distance_from_an_empty_site_of_O_to_its_neighbours_Å": [2.065, 2.076, 2.087]}, "(+3/+2)_above_the_valence_band_eV": [3.45, 3.492, 3.547], "(+2/+1)_between_different_centres_above_the_valence_band_eV": [3.769, 3.767, 3.774], "(+1/0)_between_different_centres_above_the_valence_band_eV": [5.032, 5.009, 5.01], "(0/-1)_above_the_valence_band_eV": [5.412, 5.378, 5.362]}, "biaxial_strain_on_(0 0 1)": {"strain_%": [-2.0, -1.0, 0.0, 1.0, 2.0], "stress_GPa": [-8.91, -4.41, 0.0, 4.24, 8.28], "volume_change_per_unit_strain": 1.08, "band_gap_eV": [5.882, 5.782, 5.718, 5.67, 5.63], "rise_of_the_valence_top_beyond_its_mean_slope_meV": [-37, -8, 0, -7, -28], "charge_+3": {"change_in_formation_energy_meV": [-215, -67, 0, 5, -48], "the_same_at_the_conduction_band_meV": [276, 124, 0, -140, -312], "mean_distance_from_F_to_its_3_nearest_Hf_Å": [2.219, 2.229, 2.241, 2.251, 2.261], "mean_distance_from_an_empty_site_of_O_to_its_neighbours_Å": [2.27, 2.284, 2.298, 2.313, 2.328]}, "charge_+2": {"change_in_formation_energy_meV": [-206, -75, 0, 32, 25], "the_same_at_the_conduction_band_meV": [121, 52, 0, -65, -152], "mean_distance_from_F_to_its_3_nearest_Hf_Å": [2.205, 2.214, 2.225, 2.235, 2.245], "mean_distance_from_an_empty_site_of_O_to_its_neighbours_Å": [2.138, 2.155, 2.172, 2.19, 2.208]}, "charge_+1": {"change_in_formation_energy_meV": [-125, -43, 0, 10, -10], "the_same_at_the_conduction_band_meV": [39, 21, 0, -39, -99], "mean_distance_from_F_to_its_3_nearest_Hf_Å": [2.187, 2.197, 2.208, 2.22, 2.233], "mean_distance_from_an_empty_site_of_O_to_its_neighbours_Å": [2.171, 2.181, 2.192, 2.203, 2.215]}, "charge_0": {"change_in_formation_energy_meV": [-10, 6, 0, -28, -77], "mean_distance_from_F_to_its_3_nearest_Hf_Å": [2.183, 2.19, 2.199, 2.21, 2.221], "mean_distance_from_an_empty_site_of_O_to_its_neighbours_Å": [2.111, 2.12, 2.129, 2.139, 2.148]}, "charge_-1": {"change_in_formation_energy_meV": [183, 90, 0, -97, -203], "mean_distance_from_F_to_its_3_nearest_Hf_Å": [2.185, 2.191, 2.199, 2.208, 2.219], "mean_distance_from_an_empty_site_of_O_to_its_neighbours_Å": [2.059, 2.067, 2.076, 2.084, 2.092]}, "(+3/+2)_above_the_valence_band_eV": [3.501, 3.484, 3.492, 3.519, 3.564], "(+2/+1)_between_different_centres_above_the_valence_band_eV": [3.848, 3.799, 3.767, 3.745, 3.732], "(+1/0)_between_different_centres_above_the_valence_band_eV": [5.125, 5.058, 5.009, 4.972, 4.943], "(0/-1)_above_the_valence_band_eV": [5.571, 5.462, 5.378, 5.309, 5.252]}, "uniaxial_stress_along_[1 0 0]": {"strain_%": [-1.0, 0.0, 1.0], "stress_GPa": [-2.48, 0.0, 2.59], "volume_change_per_unit_strain": 0.49, "band_gap_eV": [5.737, 5.718, 5.7], "charge_+3": {"change_in_formation_energy_meV": [-82, 0, 69], "the_same_at_the_conduction_band_meV": [-26, 0, 14], "mean_distance_from_F_to_its_3_nearest_Hf_Å": [2.238, 2.241, 2.243], "mean_distance_from_an_empty_site_of_O_to_its_neighbours_Å": [2.294, 2.298, 2.303]}, "charge_+2": {"change_in_formation_energy_meV": [-72, 0, 62], "the_same_at_the_conduction_band_meV": [-34, 0, 26], "mean_distance_from_F_to_its_3_nearest_Hf_Å": [2.223, 2.225, 2.226], "mean_distance_from_an_empty_site_of_O_to_its_neighbours_Å": [2.168, 2.172, 2.177]}, "charge_+1": {"change_in_formation_energy_meV": [-33, 0, 24], "the_same_at_the_conduction_band_meV": [-14, 0, 6], "mean_distance_from_F_to_its_3_nearest_Hf_Å": [2.207, 2.208, 2.211], "mean_distance_from_an_empty_site_of_O_to_its_neighbours_Å": [2.188, 2.192, 2.196]}, "charge_0": {"change_in_formation_energy_meV": [1, 0, -8], "mean_distance_from_F_to_its_3_nearest_Hf_Å": [2.197, 2.199, 2.203], "mean_distance_from_an_empty_site_of_O_to_its_neighbours_Å": [2.127, 2.129, 2.132]}, "charge_-1": {"change_in_formation_energy_meV": [48, 0, -55], "mean_distance_from_F_to_its_3_nearest_Hf_Å": [2.196, 2.199, 2.202], "mean_distance_from_an_empty_site_of_O_to_its_neighbours_Å": [2.075, 2.076, 2.077]}, "(+3/+2)_above_the_valence_band_eV": [3.502, 3.492, 3.485], "(+2/+1)_between_different_centres_above_the_valence_band_eV": [3.806, 3.767, 3.729], "(+1/0)_between_different_centres_above_the_valence_band_eV": [5.043, 5.009, 4.977], "(0/-1)_above_the_valence_band_eV": [5.425, 5.378, 5.331]}}, "run_times": ["HSE06 relaxation and search for lower states of the perfect supercell, in the DFT code (144 atoms): 42 s on one H200.", "HSE06 relaxation and search for lower states, in the DFT code, 3 runs (143 atoms): 41 to 51 s each on one H200.", "HSE06 relaxations and searches for lower states under strain of the perfect supercell, in the DFT code, 2 runs (144 atoms): 76 to 92 s each on one H200.", "HSE06 relaxations and searches for lower states under strain of the perfect supercell, in the DFT code (144 atoms): 138 s on one H100.", "HSE06 relaxations and searches for lower states under strain, in the DFT code, 3 runs (143 atoms): 274 to 294 s each on one H200.", "HSE06 relaxation and search for lower states, in the DFT code, 2 runs (143 atoms): 43 to 57 s each on one H100.", "HSE06 relaxations and searches for lower states under strain, in the DFT code, 2 runs (143 atoms): 263 to 394 s each on one H100.", "DD-r²SCAN relaxation and search for lower states of the perfect supercell, in the DFT code (144 atoms): 56 s on one H200.", "DD-r²SCAN relaxation and search for lower states, in the DFT code, 3 runs (143 atoms): 53 to 64 s each on one H200.", "DD-r²SCAN relaxation and search for lower states, in the DFT code, 2 runs (143 atoms): 61 to 95 s each on one H100.", "r²SCAN relaxation and search for lower states of the perfect supercell, in the DFT code (144 atoms): 178 s on 16 vCPUs (AMD EPYC).", "r²SCAN relaxation and search for lower states, in the DFT code, 5 runs (143 atoms): 137 to 508 s each on 16 vCPUs (AMD EPYC)."]}